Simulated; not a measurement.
{"series": "W clusters on Ti(0001)", "what_changes": "the number of atoms", "about": "These values are gathered from the members' own records, and the series may have further members that aren't given here. A pair of members is compared in the methods that have both. The methods disagree on it if two put it in opposite orders, each by more than any stated margin, and it's otherwise too close to tell if one is within that margin. Signs are counted likewise. A percentage is null where the mean size is within the margin. Agreement between methods doesn't show that they're right.", "quantities": [{"quantity": "binding of the last atom, against a lone adatom, in eV", "methods_and_checks": ["Slab DFT in our DFT code, on the lowest flat and heaped clusters that a search with learned potentials and DFT found. Each semilocal method relaxed those, and any hybrid's or VASP's values are single points. A positive binding is a gain. One that breaks or much stretches a bond of the slab counts as reacted, and is used only where no other was found, or where most clusters react. A cluster is heaped if an atom sits on top of others, or stands over 1.2 Å above one and clearly further from the slab, so an upright one counts. Any other is called flat, and can be tilted, puckered or even three-dimensional. Either may be a saddle. This method missed our own marks against measurements. In r²SCAN+rVV10, dimers' binding on metals had a median error of 47% (0.09 eV; always guessing the measured median gives 34%), too strong in 6 of 14, with the right sign in 10 of 11 changes over 0.1 eV. Lone atoms' binding, nearly all on metals, had a median error of 26% (0.53 eV; always guessing the measured median gives 15%), too strong in 21 of 26, with the right sign in 48 of 62 changes over 0.1 eV. Whether the flat cluster of six is the lower gave the observed wetting in 50 of 59 pairs, and wrongly said 'wets' in 9 and 'does not wet' in 0, while guessing that metals alone are wetted gets 50. No nitride, silica or passivated face was among these. The search can miss a form's lowest cluster, and the slab, its mesh or a sheet's cell can be too small. A search of twice the effort from another seed, on 25 random pairs whose surface mostly stays intact, ended over 0.1 eV lower for 8 of 129 structures and as much higher for 1 (by at most 1.2 eV, or 11% of that one's binding against free atoms). It found 6 forms that the first hadn't, and missed 3. With a denser mesh (and a metal one layer thicker) or a wider sheet, the binding per atom of 12 clusters of four against free atoms moved by at most 0.09 eV (2%). Heaped less flat moved by at most 0.11 eV (10% of its mean size), but for one case whose new search missed the lowest heap, by 2.0 eV."], "members": [{"member": "2 atoms", "note": "Its own record lists doubts.", "PBEsol": 1.02, "r²SCAN+rVV10": 1.09, "RPBE": 0.9}, {"member": "3 atoms", "note": "A reacted structure lies 0.9 eV lower in PBEsol. Its own record lists doubts.", "PBEsol": 1.3, "r²SCAN+rVV10": 1.79, "RPBE": 1.41}, {"member": "4 atoms", "note": "Its own record lists doubts.", "PBEsol": 1.28, "r²SCAN+rVV10": 1.54, "RPBE": 1.3}, {"member": "5 atoms", "note": "Its own record lists doubts.", "PBEsol": 1.11, "r²SCAN+rVV10": 1.25, "RPBE": 1.06}, {"member": "6 atoms", "note": "A reacted structure lies 0.5 eV lower in PBEsol. Its own record lists doubts.", "PBEsol": 1.24, "r²SCAN+rVV10": 1.45, "RPBE": 1.11}], "agreement": {"margin": 0.05, "all methods": {"on_each_member's_sign": {"agree": 5, "disagree": 0}, "on_each_pair's_order": {"agree": 7, "disagree": 0, "too_close_to_tell": 3}}, "r²SCAN+rVV10 against PBEsol": {"on_each_member's_sign": {"agree": 5, "disagree": 0}, "on_each_pair's_order": {"agree": 8, "disagree": 0, "too_close_to_tell": 2}, "mean_difference": 0.234, "mean_absolute_difference_as_percent_of_the_mean_size": 19.7, "mean_absolute_difference_in_changes_between_members_as_percent_of_their_mean_size": 131.5}, "RPBE against PBEsol": {"on_each_member's_sign": {"agree": 5, "disagree": 0}, "on_each_pair's_order": {"agree": 7, "disagree": 0, "too_close_to_tell": 3}, "mean_difference": -0.034, "mean_absolute_difference_as_percent_of_the_mean_size": 7.2, "mean_absolute_difference_in_changes_between_members_as_percent_of_their_mean_size": 84.9}}}, {"quantity": "energy per atom over the bulk metal, in eV", "methods_and_checks": ["Slab DFT in our DFT code, on the lowest flat and heaped clusters that a search with learned potentials and DFT found. Each semilocal method relaxed those, and any hybrid's or VASP's values are single points. A positive binding is a gain. One that breaks or much stretches a bond of the slab counts as reacted, and is used only where no other was found, or where most clusters react. A cluster is heaped if an atom sits on top of others, or stands over 1.2 Å above one and clearly further from the slab, so an upright one counts. Any other is called flat, and can be tilted, puckered or even three-dimensional. Either may be a saddle. This method missed our own marks against measurements. In r²SCAN+rVV10, dimers' binding on metals had a median error of 47% (0.09 eV; always guessing the measured median gives 34%), too strong in 6 of 14, with the right sign in 10 of 11 changes over 0.1 eV. Lone atoms' binding, nearly all on metals, had a median error of 26% (0.53 eV; always guessing the measured median gives 15%), too strong in 21 of 26, with the right sign in 48 of 62 changes over 0.1 eV. Whether the flat cluster of six is the lower gave the observed wetting in 50 of 59 pairs, and wrongly said 'wets' in 9 and 'does not wet' in 0, while guessing that metals alone are wetted gets 50. No nitride, silica or passivated face was among these. The search can miss a form's lowest cluster, and the slab, its mesh or a sheet's cell can be too small. A search of twice the effort from another seed, on 25 random pairs whose surface mostly stays intact, ended over 0.1 eV lower for 8 of 129 structures and as much higher for 1 (by at most 1.2 eV, or 11% of that one's binding against free atoms). It found 6 forms that the first hadn't, and missed 3. With a denser mesh (and a metal one layer thicker) or a wider sheet, the binding per atom of 12 clusters of four against free atoms moved by at most 0.09 eV (2%). Heaped less flat moved by at most 0.11 eV (10% of its mean size), but for one case whose new search missed the lowest heap, by 2.0 eV."], "members": [{"member": "2 atoms", "note": "Its own record lists doubts.", "PBEsol": 1.83, "r²SCAN+rVV10": 2.33, "RPBE": 1.8}, {"member": "3 atoms", "note": "A reacted structure lies 0.9 eV lower in PBEsol. Its own record lists doubts.", "PBEsol": 1.57, "r²SCAN+rVV10": 1.91, "RPBE": 1.48}, {"member": "4 atoms", "note": "Its own record lists doubts.", "PBEsol": 1.44, "r²SCAN+rVV10": 1.77, "RPBE": 1.35}, {"member": "5 atoms", "note": "Its own record lists doubts.", "PBEsol": 1.4, "r²SCAN+rVV10": 1.74, "RPBE": 1.32}, {"member": "6 atoms", "note": "A reacted structure lies 0.5 eV lower in PBEsol. Its own record lists doubts.", "PBEsol": 1.35, "r²SCAN+rVV10": 1.68, "RPBE": 1.29}], "agreement": {"margin": 0.04, "all methods": {"on_each_member's_sign": {"agree": 5, "disagree": 0}, "on_each_pair's_order": {"agree": 8, "disagree": 0, "too_close_to_tell": 2}}, "r²SCAN+rVV10 against PBEsol": {"on_each_member's_sign": {"agree": 5, "disagree": 0}, "on_each_pair's_order": {"agree": 9, "disagree": 0, "too_close_to_tell": 1}, "mean_difference": 0.368, "mean_absolute_difference_as_percent_of_the_mean_size": 24.2, "mean_absolute_difference_in_changes_between_members_as_percent_of_their_mean_size": 31.0}, "RPBE against PBEsol": {"on_each_member's_sign": {"agree": 5, "disagree": 0}, "on_each_pair's_order": {"agree": 8, "disagree": 0, "too_close_to_tell": 2}, "mean_difference": -0.07, "mean_absolute_difference_as_percent_of_the_mean_size": 4.6, "mean_absolute_difference_in_changes_between_members_as_percent_of_their_mean_size": 13.3}}}, {"quantity": "heaped less flat, for the whole cluster (positive if flat is lower), in eV", "methods_and_checks": ["Slab DFT in our DFT code, on the lowest flat and heaped clusters that a search with learned potentials and DFT found. Each semilocal method relaxed those, and any hybrid's or VASP's values are single points. A positive binding is a gain. One that breaks or much stretches a bond of the slab counts as reacted, and is used only where no other was found, or where most clusters react. A cluster is heaped if an atom sits on top of others, or stands over 1.2 Å above one and clearly further from the slab, so an upright one counts. Any other is called flat, and can be tilted, puckered or even three-dimensional. Either may be a saddle. This method missed our own marks against measurements. In r²SCAN+rVV10, dimers' binding on metals had a median error of 47% (0.09 eV; always guessing the measured median gives 34%), too strong in 6 of 14, with the right sign in 10 of 11 changes over 0.1 eV. Lone atoms' binding, nearly all on metals, had a median error of 26% (0.53 eV; always guessing the measured median gives 15%), too strong in 21 of 26, with the right sign in 48 of 62 changes over 0.1 eV. Whether the flat cluster of six is the lower gave the observed wetting in 50 of 59 pairs, and wrongly said 'wets' in 9 and 'does not wet' in 0, while guessing that metals alone are wetted gets 50. No nitride, silica or passivated face was among these. The search can miss a form's lowest cluster, and the slab, its mesh or a sheet's cell can be too small. A search of twice the effort from another seed, on 25 random pairs whose surface mostly stays intact, ended over 0.1 eV lower for 8 of 129 structures and as much higher for 1 (by at most 1.2 eV, or 11% of that one's binding against free atoms). It found 6 forms that the first hadn't, and missed 3. With a denser mesh (and a metal one layer thicker) or a wider sheet, the binding per atom of 12 clusters of four against free atoms moved by at most 0.09 eV (2%). Heaped less flat moved by at most 0.11 eV (10% of its mean size), but for one case whose new search missed the lowest heap, by 2.0 eV."], "members": [{"member": "4 atoms", "note": "Its own record lists doubts.", "PBEsol": 1.72, "r²SCAN+rVV10": 1.57, "RPBE": 1.51}, {"member": "5 atoms", "note": "Its own record lists doubts.", "PBEsol": 0.81, "r²SCAN+rVV10": 0.8, "RPBE": 0.81}, {"member": "6 atoms", "note": "A reacted structure lies 0.5 eV lower in PBEsol. Its own record lists doubts.", "PBEsol": 0.47, "r²SCAN+rVV10": 0.37, "RPBE": 0.4}], "agreement": {"margin": 0.05, "all methods": {"on_each_member's_sign": {"agree": 3, "disagree": 0}, "on_each_pair's_order": {"agree": 3, "disagree": 0}}, "r²SCAN+rVV10 against PBEsol": {"on_each_member's_sign": {"agree": 3, "disagree": 0}, "on_each_pair's_order": {"agree": 3, "disagree": 0}, "mean_difference": -0.0867, "mean_absolute_difference_as_percent_of_the_mean_size": 8.7, "mean_absolute_difference_in_changes_between_members_as_percent_of_their_mean_size": 11.2}, "RPBE against PBEsol": {"on_each_member's_sign": {"agree": 3, "disagree": 0}, "on_each_pair's_order": {"agree": 3, "disagree": 0}, "mean_difference": -0.0933, "mean_absolute_difference_as_percent_of_the_mean_size": 9.3, "mean_absolute_difference_in_changes_between_members_as_percent_of_their_mean_size": 16.8}}}]}